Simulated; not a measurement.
{"property": "nucleation of a metal on a surface: a small cluster, flat against heaped", "metal": "Co", "atoms": 5, "substrate": "α-cristobalite SiO₂(101) with 4.9 Cl per nm²", "series": ["Co clusters on α-cristobalite SiO₂(101) with 4.9 Cl per nm², by the number of atoms", "Clusters of 5 atoms on α-cristobalite SiO₂(101) with 4.9 Cl per nm², by the metal", "Clusters of 5 Co atoms, by the substrate"], "slab": "The slab was cut from the bulk crystal, with two sheets of tetrahedra. Its lowest layers are held at the bulk's places, and their cut bonds are capped with H. Its top was annealed with the learned potential PET-MAD-S 1.6, and r²SCAN+rVV10 then chose among several forms. Its cell has 104 atoms.", "method": "Plane-wave PAW DFT, with a dipole correction, a 2×2 k-mesh and 0.03 eV of Gaussian smearing, from which the energies are extrapolated to none. r²SCAN+rVV10 (cutoff 570 eV) chose the structures. PBEsol (510 eV) and rev-vdW-DF2 (510 eV) relaxed those again wherever they give a value, with no wider search. All are on r²SCAN+rVV10's lattice. In the DFT code each final energy had a search for lower electronic states with collinear spins, which doesn't try every magnetic order. There is no spin–orbit, zero-point or thermal term, and no vibrations were calculated. The free atom is in each method's lowest state, which needn't be the real atom's.", "search": "The learned potentials PET-MAD-S v1.6.0 and PET-OMat-S v1.0.0 (with D3) and a third one relaxed 550 random, grown and altered starts, some of them as deep as the lone adatom, and any that split or came within 4.3 Å of its periodic image was dropped. r²SCAN+rVV10 at 450 eV on a 1×1 k-mesh shifted off Γ began to relax 29 of their low structures, and went on with 13, of which 4 had the full settings. A potential also chose some of the relaxations' steps, but every structure here ends on DFT's own forces (at most 0.06 eV/Å, or 0.08 in the other relaxed methods).", "definitions": "A cluster is heaped if an atom sits on top of others, or stands over 1.2 Å above one and clearly further from the slab, so an upright one counts. Any other is called flat, and can be tilted, puckered or even three-dimensional. Either may be a saddle. One under which a bond of the slab has parted counts apart, as reacted. Reactions, alloying and defects weren't searched for. But for their difference, the energies are of the lower of flat and heaped, and a positive binding is a gain.", "known_errors": "This method missed our own marks against measurements. In r²SCAN+rVV10, dimers' binding on metals had a median error of 47% (0.09 eV; always guessing the measured median gives 34%), too strong in 6 of 14, with the right sign in 10 of 11 changes over 0.1 eV. Lone atoms' binding, nearly all on metals, had a median error of 26% (0.53 eV; always guessing the measured median gives 15%), too strong in 21 of 26, with the right sign in 48 of 62 changes over 0.1 eV. Whether the flat cluster of six is the lower gave the observed wetting in 50 of 59 pairs, and wrongly said 'wets' in 9 and 'does not wet' in 0, while guessing that metals alone are wetted gets 50. No nitride, silica or passivated face was among these. A search of twice the effort from another seed, on 25 random pairs of this sort, ended over 0.1 eV lower for 8 of 129 structures and as much higher for 1 (by at most 1.2 eV, or 11% of that one's binding against free atoms). It found 6 forms that the first hadn't, and missed 3. With a denser mesh (and a metal one layer thicker) or a wider sheet, the binding per atom of 12 clusters of four against free atoms moved by at most 0.09 eV (2%). Heaped less flat moved by at most 0.11 eV (10% of its mean size), but for one case whose new search missed the lowest heap, by 2.0 eV.", "doubts": ["Some of these results are doubtful; see the notes after them."], "energies_eV": {"heaped less flat, for the whole cluster (positive if flat is lower)": {"r²SCAN+rVV10": -0.85}, "binding per atom, against lone adatoms": {"r²SCAN+rVV10": 1.54, "rev-vdW-DF2": 1.56}, "binding of the last atom, against a lone adatom": {"r²SCAN+rVV10": 2.5, "rev-vdW-DF2": 2.31}, "energy per atom over the bulk metal": {"r²SCAN+rVV10": 2.59, "rev-vdW-DF2": 2.58}, "binding per atom, against free atoms": {"r²SCAN+rVV10": 2.31, "rev-vdW-DF2": 2.59}, "binding against two clusters, of 3 and 2 atoms": {"r²SCAN+rVV10": 3.31, "rev-vdW-DF2": 3.49}}, "agreement_on_the_sign": {"binding per atom, against lone adatoms": "all 2 methods agree"}, "changes_of_form": ["In PBEsol the flat cluster reacted with the surface.", "In rev-vdW-DF2 the flat cluster became heaped.", "In PBEsol the heaped cluster reacted with the surface.", "Of the flat structures that r²SCAN+rVV10 followed, 1 became heaped and 4 reacted with the surface. So the one that is given may be barely stable, or a saddle.", "Of the heaped structures that r²SCAN+rVV10 followed, 1 became flat and 3 reacted with the surface. So the one that is given may be barely stable, or a saddle."], "reacted_over_the_lowest_intact_in_r²SCAN+rVV10_eV": -4.49, "structures_in_r²SCAN+rVV10": {"surface_cell_ang": [[12.86, 0.0], [-2.05, 12.69]], "flat": {"shape": "planar", "raised_atoms": 0, "distances_between_neighbours_ang": [2.26, 2.29, 2.32, 2.32, 2.35, 2.36, 2.38], "each_atom's_nearest_in_the_slab_ang": ["O 2.57, Cl 2.58", "Cl 3.43", "Cl 2.44", "Cl 2.51", "Cl 3.55"], "heights_over_the_clean_slab's_highest_atom_but_H_ang": [0.69, 1.0, 0.67, 0.97, 1.04], "largest_move_of_a_slab_atom_but_H_ang": 0.35, "bader_charge_e": 0.14, "atoms'_Hirshfeld_moments_muB": [2.0, 2.3, 2.1, 2.1, 2.4], "moment_of_the_cell_muB": 11.0, "highest_filled_and_lowest_empty_level_on_the_mesh_from_the_vacuum_eV": [-3.75, -2.86], "binding_within_the_cluster_lifted_off_and_frozen_eV": 9.72, "binding_of_that_frozen_cluster_to_the_slab_eV": 0.97, "distance_to_its_periodic_image_ang": 8.9, "atoms_from_its_middle_ang": ["Co -0.51 -0.59 -0.18", "Co 1.25 -2.16 0.13", "Co -0.10 1.70 -0.20", "Co 1.62 0.10 0.10", "Co -2.26 0.94 0.16"], "nearest_slab_atoms_ang": ["Cl -0.40 3.81 -1.39", "Cl 3.61 0.54 -1.36", "O -0.59 -0.70 -2.75", "Cl -2.16 -2.43 -0.93", "Si -1.91 -1.62 -2.77", "O 0.52 1.68 -3.34", "Si -0.39 3.00 -3.28"]}, "heaped": {"shape": "three-dimensional", "raised_atoms": 2, "distances_between_neighbours_ang": [2.25, 2.27, 2.3, 2.3, 2.32, 2.34, 2.36, 2.39, 2.43], "each_atom's_nearest_in_the_slab_ang": ["Cl 2.32", "Cl 4.33", "Cl 2.45", "Cl 2.40, O 2.68", "Cl 4.00"], "heights_over_the_clean_slab's_highest_atom_but_H_ang": [0.76, 2.67, 0.74, 0.58, 2.0], "largest_move_of_a_slab_atom_but_H_ang": 0.34, "bader_charge_e": 0.11, "atoms'_Hirshfeld_moments_muB": [1.8, 2.5, 2.1, 1.9, 2.5], "moment_of_the_cell_muB": 11.0, "highest_filled_and_lowest_empty_level_on_the_mesh_from_the_vacuum_eV": [-3.84, -3.13], "binding_within_the_cluster_lifted_off_and_frozen_eV": 10.54, "binding_of_that_frozen_cluster_to_the_slab_eV": 0.99, "distance_to_its_periodic_image_ang": 9.5, "atoms_from_its_middle_ang": ["Co 1.06 0.58 -0.59", "Co 0.13 -0.41 1.32", "Co 0.58 -1.69 -0.61", "Co -1.07 -0.10 -0.77", "Co -0.69 1.63 0.65"], "nearest_slab_atoms_ang": ["Cl 2.40 1.99 -1.86", "Cl -3.29 -0.86 -1.31", "Cl 0.45 -4.05 -1.29", "O -1.73 0.67 -3.25", "Si 0.70 -3.40 -3.22", "O 2.07 -2.56 -3.25", "Si -3.05 -0.24 -3.25"]}, "reacted": {"shape": "three-dimensional", "distances_between_neighbours_ang": [2.26, 2.3, 2.35, 2.37, 2.38, 2.38, 2.41, 2.43, 2.57], "each_atom's_nearest_in_the_slab_ang": ["Cl 2.19, Si 2.23", "Cl 2.25, Cl 2.27", "O 2.22, Cl 2.46", "Cl 2.21, Si 2.24", "O 2.19"], "heights_over_the_clean_slab's_highest_atom_but_H_ang": [-0.03, 1.58, -0.62, 0.36, -0.51], "slab_bonds_parted": {"Cl–Si": 2}, "largest_move_of_a_slab_atom_but_H_ang": 2.64, "bader_charge_e": 1.67, "atoms'_Hirshfeld_moments_muB": [1.6, 1.9, 1.9, 1.7, 1.9], "moment_of_the_cell_muB": 9.0, "highest_filled_and_lowest_empty_level_on_the_mesh_from_the_vacuum_eV": [-4.82, -3.93], "distance_to_its_periodic_image_ang": 9.1, "atoms_from_its_middle_ang": ["Co -1.88 -0.11 -0.19", "Co -0.13 -0.30 1.42", "Co 0.26 -1.12 -0.78", "Co 1.85 0.34 0.21", "Co -0.10 1.20 -0.67"], "nearest_slab_atoms_ang": ["Cl -2.33 -0.09 1.95", "O 0.84 2.05 -2.45", "Cl 1.94 -0.43 2.28", "O -0.71 -1.84 -2.64", "Si -1.66 -0.45 -2.38", "Si 2.15 1.12 -1.87", "Cl 1.82 -3.02 -0.62", "Cl -1.55 3.32 -0.31", "Si -0.33 1.97 -3.58", "O -1.10 0.56 -3.57", "O -3.13 -0.93 -3.01", "O 3.43 2.16 -2.01", "O 2.36 0.03 -3.11"]}}, "lone_adatom": {"binding_against_the_free_atom_eV": {"r²SCAN+rVV10": 0.76, "rev-vdW-DF2": 1.03}, "in_r²SCAN+rVV10": {"each_atom's_nearest_in_the_slab_ang": ["O 2.11, Si 2.27, Cl 2.31"], "heights_over_the_clean_slab's_highest_atom_but_H_ang": [-1.14], "largest_move_of_a_slab_atom_but_H_ang": 0.49, "bader_charge_e": 0.37, "atoms'_Hirshfeld_moments_muB": [1.4], "moment_of_the_cell_muB": 1.0, "highest_filled_and_lowest_empty_level_on_the_mesh_from_the_vacuum_eV": [-4.43, -2.5]}}, "free_atom's_unpaired_electrons": {"r²SCAN+rVV10": 3.0, "PBEsol": 3.0, "rev-vdW-DF2": 3.0, "HSE06+D3(BJ)": 3.0}, "bulk_metal_cohesive_energy_eV": {"r²SCAN+rVV10": 4.89, "PBEsol": 5.82, "rev-vdW-DF2": 5.17}, "fcc_Co_over_the_hcp_that_is_the_reference_eV": {"r²SCAN+rVV10": -0.04, "PBEsol": 0.02, "rev-vdW-DF2": 0.02}, "clean_slab_in_r²SCAN+rVV10": {"band_edges_from_the_vacuum_on_a_2x2_mesh_through_Gamma_eV": [-8.56, -1.8]}, "other_runs": "Those of the lone adatom, the clean slab and the other references are in this pair's record of two atoms, and each smaller cluster's in its own.", "notes_on_the_results": {"doubts": ["The lone adatom lies 1.1 Å below the slab's highest atom but H, and so in the surface or a hollow of it.", "Under the heaped cluster of 4, a slab atom over 4.5 Å away moved by 0.5 Å, so its energy may include a change of the surface itself.", "In r²SCAN+rVV10 the lone adatom has sunk into the surface, while 5 of the 5 atoms of the cluster that the energies use lie over 1.5 Å higher. So its bindings against lone adatoms include the cost of bringing those up, and don't say how atoms bind when they meet on top of the surface.", "With 1, 2, 3, 4 and 5 Co a reacted structure lies lower in r²SCAN+rVV10, so the intact ones that the energies use are only metastable."]}, "run_times": ["relaxations with a learned potential, and not DFT, 4 runs (109 atoms): 1 to 20 s each on one shared H100.", "search for a cluster's structures on the learned potential PET-MAD-S v1.6.0 (109 atoms): 517 s on 8 vCPUs (Intel Xeon).", "search for a cluster's structures on the learned potential PET-OMat-S v1.0.0 (109 atoms): 599 s on 8 vCPUs (AMD EPYC).", "r²SCAN+rVV10 points of a first look at a cluster (first steps chosen on PET-MAD-S v1.6.0, corrected to them), in the DFT code, 5 runs (109 atoms): 257 to 601 s each on 8 vCPUs (AMD EPYC, Intel Xeon).", "r²SCAN+rVV10 points of a first look at a cluster (first steps chosen on PET-OMat-S v1.0.0, corrected to them), in the DFT code, 12 runs (109 atoms): 340 to 1,280 s each on 8 vCPUs (AMD EPYC, AMD EPYC 9755, Intel Xeon).", "r²SCAN+rVV10 points of a first look at a cluster, in the DFT code, 6 runs (109 atoms): 207 to 787 s each on 8 vCPUs (AMD EPYC 9755, Intel Xeon).", "r²SCAN+rVV10 points that relax a cluster (first steps chosen on PET-OMat-S v1.0.0, corrected to them), in the DFT code, 7 runs (109 atoms): 781 to 6,149 s each on 8 vCPUs (AMD EPYC 9755, Intel Xeon).", "r²SCAN+rVV10 points that relax a cluster, in the DFT code, 2 runs (109 atoms): 413 to 3,840 s each on 8 vCPUs (AMD EPYC, AMD EPYC 9755).", "r²SCAN+rVV10 points that relax a cluster (first steps chosen on PET-MAD-S v1.6.0, corrected to them), in the DFT code (109 atoms): 631 s on 8 vCPUs (AMD EPYC 9755).", "r²SCAN+rVV10 points that relax a cluster, with the search for lower states (first steps chosen on PET-OMat-S v1.0.0, corrected to them), in the DFT code (109 atoms): 1,652 s on 16 vCPUs (Intel Xeon).", "r²SCAN+rVV10 points that relax a cluster, with the search for lower states, in the DFT code (109 atoms): 2,038 s on 16 vCPUs (Intel Xeon).", "r²SCAN+rVV10 points that relax a cluster, with the search for lower states (first steps chosen on PET-MAD-S v1.6.0, corrected to them), in the DFT code (109 atoms): 1,972 s on 16 vCPUs (Intel Xeon).", "search for a cluster's structures at the lone adatom's depth, on the learned potential PET-MAD-S v1.6.0, 2 runs (109 atoms): 228 to 299 s each on 16 vCPUs (AMD EPYC, Intel Xeon).", "search for a cluster's structures at the lone adatom's depth, on the learned potential PET-OMat-S v1.0.0, 2 runs (109 atoms): 151 to 282 s each on 16 vCPUs (AMD EPYC, Intel Xeon).", "r²SCAN+rVV10 points of a first look at a cluster (first steps chosen on PET-MAD-S v1.6.0, corrected to them), in the DFT code (109 atoms): 24 s on one H100.", "r²SCAN+rVV10 points of a first look at a cluster (first steps chosen on PET-OMat-S v1.0.0, corrected to them), in the DFT code, 5 runs (109 atoms): 22 to 27 s each on one H100.", "r²SCAN+rVV10 points that relax a cluster (first steps chosen on PET-OMat-S v1.0.0, corrected to them), in the DFT code, 2 runs (109 atoms): 38 to 67 s each on one H100.", "r²SCAN+rVV10 points that relax a cluster (first steps chosen on PET-MAD-S v1.6.0, corrected to them), in the DFT code (109 atoms): 50 s on one H100.", "r²SCAN+rVV10 points that relax a cluster, with the search for lower states (first steps chosen on PET-OMat-S v1.0.0, corrected to them), in the DFT code (109 atoms): 78 s on one H100.", "PBEsol points that relax a cluster, with the search for lower states (first steps chosen on PET-OMat-S v1.0.0, corrected to them), in the DFT code (109 atoms): 1,843 s on 16 vCPUs (Intel Xeon).", "PBEsol points that relax a cluster, with the search for lower states, in the DFT code, 4 runs (109 atoms): 677 to 3,879 s each on 16 vCPUs (AMD EPYC, Intel Xeon).", "rev-vdW-DF2 points that relax a cluster, with the search for lower states (first steps chosen on PET-OMat-S v1.0.0, corrected to them), in the DFT code (109 atoms): 1,312 s on 16 vCPUs (AMD EPYC).", "rev-vdW-DF2 points that relax a cluster, with the search for lower states, in the DFT code, 2 runs (109 atoms): 831 to 913 s each on 16 vCPUs (AMD EPYC, AMD EPYC 9755).", "r²SCAN+rVV10 single points of a cluster lifted off its slab, with the search for lower states, in the DFT code, 2 runs (5 atoms): 415 to 510 s each on 8 vCPUs (AMD EPYC, AMD EPYC 9755)."]}